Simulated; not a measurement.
{"series": "Paramagnetic Ru on a cation's site, where that cation's formal charge and the defect's charge add to +4, with S = 1", "what_changes": "the host or the site, and with them perhaps the atom that holds the spin", "about": "These values are gathered from the members' own records, and the series may have further members that aren't given here. A pair of members is compared in the methods that have both. The methods disagree on it if two put it in opposite orders, each by more than any stated margin, and it's otherwise too close to tell if one is within that margin. Signs are counted likewise. A percentage is null where the mean size is within the margin. Agreement between methods doesn't show that they're right.", "quantities": [{"quantity": "the isotropic hyperfine coupling of ¹⁰¹Ru, in MHz", "methods_and_checks": ["These are calculated by DFT in VASP, in HSE06, a dielectric-dependent PBE0, r²SCAN and PBEsol, all at HSE06's static structure, with no spin–orbit coupling. Even in the hybrids, a small isotropic part can be off by tens of per cent or more for that reason, as each record's tests on radicals show. Each cell has one k-point. For the same spin density a coupling goes as 1/S. Against measured couplings, HSE06's median error in size was 7% for nuclei other than transition-metal guests' own, which passed our check, and 39% for those, which missed it: d³ and d⁵ ions were too small, and the d⁷ and d⁸ ions of Co, Ni and Cu too large."], "members": [{"member": "Ru_Al(+1) in α-Al₂O₃", "HSE06": 74.6, "DD-PBE0": 83.5, "r²SCAN": 77.2, "PBEsol": 48.5}, {"member": "Ru_Ge(0) in rutile GeO₂", "HSE06": 79.1, "DD-PBE0": 81.8, "r²SCAN": 79.5, "PBEsol": 51.4}, {"member": "Ru_Hf(0) in monoclinic HfO₂", "HSE06": 73.3, "DD-PBE0": 73.6, "r²SCAN": 74.1, "PBEsol": 45.7}, {"member": "Ru_In(+1) in bixbyite In₂O₃", "note": "on site 1 of In's 2 kinds (6 O at a mean 2.18 Å in the crystal)", "HSE06": 75.0, "DD-PBE0": 76.6, "r²SCAN": 80.2, "PBEsol": 47.6}, {"member": "Ru_Sn(0) in rutile SnO₂", "HSE06": 80.0, "DD-PBE0": 82.3, "r²SCAN": 81.2, "PBEsol": 56.0}, {"member": "Ru_Ti(0) in rutile TiO₂", "HSE06": 76.8, "DD-PBE0": 69.7, "r²SCAN": 76.6, "PBEsol": 48.1}, {"member": "Ru_Ti(0) in tetragonal SrTiO₃", "note": "its own record has a further note", "HSE06": 72.6, "DD-PBE0": 68.9, "r²SCAN": 72.0, "PBEsol": 45.5}, {"member": "Ru_Zr(0) in monoclinic ZrO₂", "note": "a small coupling of Zr is rough", "HSE06": 74.4, "DD-PBE0": 73.5, "r²SCAN": 76.3, "PBEsol": 46.1}], "agreement": {"margin": 1.0, "all methods": {"on_each_member's_sign": {"agree": 8, "disagree": 0}, "on_each_pair's_order": {"agree": 12, "disagree": 7, "too_close_to_tell": 9}}, "DD-PBE0 against HSE06": {"on_each_member's_sign": {"agree": 8, "disagree": 0}, "on_each_pair's_order": {"agree": 15, "disagree": 6, "too_close_to_tell": 7}, "mean_difference": 0.513, "mean_absolute_difference_as_percent_of_the_mean_size": 4.5, "mean_absolute_difference_in_changes_between_members_as_percent_of_their_mean_size": 175.2}, "r²SCAN against HSE06": {"on_each_member's_sign": {"agree": 8, "disagree": 0}, "on_each_pair's_order": {"agree": 18, "disagree": 1, "too_close_to_tell": 9}, "mean_difference": 1.41, "mean_absolute_difference_as_percent_of_the_mean_size": 2.1, "mean_absolute_difference_in_changes_between_members_as_percent_of_their_mean_size": 67.3}, "PBEsol against HSE06": {"on_each_member's_sign": {"agree": 8, "disagree": 0}, "on_each_pair's_order": {"agree": 19, "disagree": 0, "too_close_to_tell": 9}, "mean_difference": -27.1, "mean_absolute_difference_as_percent_of_the_mean_size": 35.8, "mean_absolute_difference_in_changes_between_members_as_percent_of_their_mean_size": 51.9}}}, {"quantity": "the net spin in the space that is nearer to the guest than to any other atom, in electrons", "methods_and_checks": ["These are calculated by DFT in VASP, in HSE06, a dielectric-dependent PBE0, r²SCAN and PBEsol, all at HSE06's static structure, with no spin–orbit coupling. Even in the hybrids, a small isotropic part can be off by tens of per cent or more for that reason, as each record's tests on radicals show. Each cell has one k-point. For the same spin density a coupling goes as 1/S. Against measured couplings, HSE06's median error in size was 7% for nuclei other than transition-metal guests' own, which passed our check, and 39% for those, which missed it: d³ and d⁵ ions were too small, and the d⁷ and d⁸ ions of Co, Ni and Cu too large."], "members": [{"member": "Ru_Al(+1) in α-Al₂O₃", "HSE06": 1.565, "DD-PBE0": 1.598, "r²SCAN": 1.502, "PBEsol": 1.408}, {"member": "Ru_Ge(0) in rutile GeO₂", "HSE06": 1.501, "DD-PBE0": 1.502, "r²SCAN": 1.429, "PBEsol": 1.325}, {"member": "Ru_Hf(0) in monoclinic HfO₂", "HSE06": 1.588, "DD-PBE0": 1.573, "r²SCAN": 1.519, "PBEsol": 1.427}, {"member": "Ru_In(+1) in bixbyite In₂O₃", "note": "on site 1 of In's 2 kinds (6 O at a mean 2.18 Å in the crystal)", "HSE06": 1.628, "DD-PBE0": 1.619, "r²SCAN": 1.553, "PBEsol": 1.44}, {"member": "Ru_Sn(0) in rutile SnO₂", "HSE06": 1.564, "DD-PBE0": 1.562, "r²SCAN": 1.493, "PBEsol": 1.407}, {"member": "Ru_Ti(0) in rutile TiO₂", "HSE06": 1.513, "DD-PBE0": 1.44, "r²SCAN": 1.429, "PBEsol": 1.29}, {"member": "Ru_Ti(0) in tetragonal SrTiO₃", "note": "its own record has a further note", "HSE06": 1.452, "DD-PBE0": 1.41, "r²SCAN": 1.381, "PBEsol": 1.243}, {"member": "Ru_Zr(0) in monoclinic ZrO₂", "note": "a small coupling of Zr is rough", "HSE06": 1.591, "DD-PBE0": 1.569, "r²SCAN": 1.525, "PBEsol": 1.43}], "agreement": {"margin": 0.02, "all methods": {"on_each_member's_sign": {"agree": 8, "disagree": 0}, "on_each_pair's_order": {"agree": 19, "disagree": 2, "too_close_to_tell": 7}}, "DD-PBE0 against HSE06": {"on_each_member's_sign": {"agree": 8, "disagree": 0}, "on_each_pair's_order": {"agree": 21, "disagree": 2, "too_close_to_tell": 5}, "mean_difference": -0.0161, "mean_absolute_difference_as_percent_of_the_mean_size": 1.6, "mean_absolute_difference_in_changes_between_members_as_percent_of_their_mean_size": 53.6}, "r²SCAN against HSE06": {"on_each_member's_sign": {"agree": 8, "disagree": 0}, "on_each_pair's_order": {"agree": 24, "disagree": 0, "too_close_to_tell": 4}, "mean_difference": -0.0714, "mean_absolute_difference_as_percent_of_the_mean_size": 4.6, "mean_absolute_difference_in_changes_between_members_as_percent_of_their_mean_size": 10.5}, "PBEsol against HSE06": {"on_each_member's_sign": {"agree": 8, "disagree": 0}, "on_each_pair's_order": {"agree": 21, "disagree": 0, "too_close_to_tell": 7}, "mean_difference": -0.179, "mean_absolute_difference_as_percent_of_the_mean_size": 11.5, "mean_absolute_difference_in_changes_between_members_as_percent_of_their_mean_size": 42.9}}}]}